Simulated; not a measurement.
{"formula": "Ra2La2MgTi3O12", "space_group": "R-3m", "property": "effective masses", "method": {"name": "r²SCAN without spin–orbit coupling or phonons, as the bare bands' conductivity masses, averaged over each edge's carriers at 300 K", "program": "The DFT code and BoltzTraP2 26.3.1", "known_error": "In our tests against HSE06 with spin–orbit coupling, r²SCAN's mean masses were 8% off for the electrons of 12 semiconductors and 13% off for the holes of nine, which were mostly too light."}, "notes": ["A carrier's mass is the harmonic mean over directions.", "The distance to the next band is the least at one k-point, among the states within 0.1 eV of the edge.", "Spin–orbit coupling on its heavy atoms can change the masses markedly.", "The remaining notes are on the crystal's structure and ground state.", "Nearly all the compounds of Ra from which the hull is built are copies of like elements' compounds, so a missing competing phase is likelier than usual.", "The gap in r²SCAN is typically 20 to 30% too narrow, by our tests.", "With spin–orbit coupling a gap in r²SCAN is usually too narrow, so it needn't be nearer the real one than the gap without."], "structure": {"cell": {"a": 5.69, "c": 27.246}, "sites": [["Ra", "6c", 0, 0, 0.1246], ["La", "6c", 0, 0, 0.3742], ["Mg", "3a", 0, 0, 0], ["Ti", "3b", 0, 0, 0.5], ["Ti", "6c", 0, 0, 0.2538], ["O", "18h", 0.1566, 0.8434, 0.7061], ["O", "18h", 0.1604, 0.8396, 0.4557]], "relaxed_in": "r²SCAN", "starting_structure": "a guess, made by putting other elements into another crystal's structure, with its cell estimated from like compounds, by learned potentials and a fit to DFT's volumes"}, "values": {"electron_mass_mₑ": 1.4, "electron_masses_by_direction_mₑ": {"in the ab plane": 1.3, "along c": 1.7}, "electron_density_of_states_mass_mₑ": 3.8, "effective_density_of_conduction_states_at_300_K_per_cm3": 1.9e+20, "conduction_bottom_at": "Γ", "distance_to_the_next_conduction_band_eV": 0.0, "hole_mass_mₑ": 2.1, "hole_masses_by_direction_mₑ": {"in the ab plane": 1.9, "along c": 2.8}, "hole_density_of_states_mass_mₑ": 3.3, "effective_density_of_valence_states_at_300_K_per_cm3": 1.5e+20, "valence_top_at": "Γ", "distance_to_the_next_valence_band_eV": 0.0}, "ground_state": {"method": "r²SCAN", "program": "dft", "energy_above_hull_meV_per_atom": 30, "magnetic_order": "none"}, "notes_on_the_results": {"notes": ["The remaining notes are on the crystal's structure and ground state.", "Another structure of this formula, one built by analogy with a form of Ba₂La₂MgTi₃O₁₂, in space group P-1, lies 11 meV per atom below the crystal."]}, "run_times": {"this_property": ["r²SCAN single point with band energies, 2 runs (20 atoms, 32 k-points): 21 s (bands at 10 k-points) and 29 s (bands at 32 k-points) on 4 vCPUs (Intel Xeon).", "r²SCAN single point with band energies, 4 runs (20 atoms, 32 k-points): from 10 s (bands at 192 k-points) to 48 s (bands at 320 k-points) on 16 vCPUs, summing to 2.2 min.", "BoltzTraP2, band interpolation and Boltzmann transport (20 atoms, 10 bands, 461 irreducible k-points): 18 s on 4 vCPUs (Intel Xeon).", "Together these used 39 vCPU-minutes."]}}